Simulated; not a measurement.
{"film": "amorphous In–Ga–Zn oxide (In:Ga:Zn = 3:1:2)", "defect": "an oxygen vacancy", "series": "Oxygen vacancies in amorphous In–Ga–Zn oxide (In:Ga:Zn = 3:1:2), from site to site", "method": "Plane-wave PAW DFT in our DFT code, at the one k-point (¼, ¼, ¼) and at the film's own fixed lattice. r²SCAN found the structures, with the middle of a smooth cutoff at 330 eV in the searches and then at 540 eV. HSE06, DD-PBE0 and HISS are single points at those structures, at 510 eV. DD-PBE0 has 1/ε∞ = 0.26 of exact exchange, by the film's calculated ε∞, and HISS is a double range-separated hybrid. An even number of electrons was relaxed without spin, and then tested for a lower magnetic state in r²SCAN, but in the hybrids only at saddles with a narrow gap. \"HSE06, relaxed\" is no single point, but has each structure converged again in HSE06. At each charge DFT relaxed starting structures about the site, and for a full shell that stayed there a learned potential proposed more. The lowest form at the site was taken, which needn't be the lowest in the cell. Where hops were searched, it then settled, step by step, into any lower minimum that it reaches with its electrons kept, either over less than 0.2 eV or, if that minimum is no hop away, by a way no higher than its lowest hop. Values are for the settled form unless they say otherwise. A vacancy lies at that O site of the perfect film which is left over when all O are matched to those by the least movement, so it can move while trapped electrons stay on some of the same metals. An ionised one often settles at another site, and its main level then includes that move. Annealing, which wasn't done, would let an ionised one find lower sites and the glass close up further about it, and so raise its levels. A hop moves an O or H by over 1.5 Å to another site, or changes what an H is bonded to. It keeps any trapped electrons at every minimum and saddle on its way, and in r²SCAN has a barrier back of at least 0.15 eV. Its barrier is r²SCAN's highest saddle over the start, with no zero-point energy or correction for images. Where it has several, those within 0.1 eV of that one were tested too, and some lower ones, as where its prefactor is large. Its rate adds the waiting time over any of them that lengthens the wait by a quarter or more in some method. An untested one may still be the slowest. A rate is along that one way, and counts no time in any minimum but the start. A hop's end may fall further. A single hop may be undone, so these aren't the activation energies of diffusion. Climbing-image nudged elastic bands (NEBs) ran towards the likeliest neighbouring minima. A saddle was sought at each hump, and any that converged was relaxed down both sides, until saddles, or NEBs with no hump, joined the two ends, or a few rounds had run. The lowest hops found are given, with each sort of end in turn. Rates are from harmonic transition-state theory with quantum modes and no thermal expansion, times Skodje and Truhlar's tunnelling factor for a parabolic barrier. A prefactor is one saddle's rate divided by exp(−barrier/kT), so it includes the zero-point energy, which the barrier leaves out. Every method's rate has r²SCAN's prefactor, in which any other mode within 15 cm⁻¹ of zero counts as 15. The modes are the whole cell's, at the lower cutoff. Structures and charges are r²SCAN's. In, Ga and Zn count as bonded to O within 2.65, 2.35 and 2.5 Å, and to H within 2.45, 2.2 and 2.25. A bond to O is broken or made if it passes that by 0.15 Å on both sides. Coordinates are in Å from the O, the vacant site, the H or the middle of two H.", "film's_making": "The film is modelled by 7 cubic, periodic and stoichiometric cells of 168 atoms, with no surface and no hydrogen of their own. A learned potential cooled each from a melt, at 10 K/ps from 1,900 to 700 K, at no pressure. 1 more of this film's cells was dropped for beginning to crystallise. r²SCAN relaxed the cells to zero pressure, though a cube keeps a shear stress of about 1 GPa, and aged them: it put a vacancy (neutral, and +2) or a proton at each O, or a hydride beside each metal atom, relaxed, undid that and relaxed again, and kept any form that was over 0.04 eV lower with no O–O or metal–metal bond. A wider search can still find lower ones. A sputtered or ALD film isn't made so, and its structure may differ.", "known_errors": "At 34 sites r²SCAN's search was repeated with twice the effort and another seed. Of their 50 lowest barriers, 37 stayed within 0.05 eV. The rest moved by a median of 24%, and three several-fold, mostly as the defect began in another form. At the full cutoff and with opposite finite differences, 12 hops' r²SCAN prefactors moved by 0.08 of a decade (root mean square; 20%), but the harmonic approximation itself wasn't tested. Converged again in cells eight times as large, in r²SCAN at the lower cutoff, 61 barriers moved by 0.10 eV (root mean square; 12% of their mean), and most where the defect rearranges the film widely. Nine more had saddles whose filled level lay over r²SCAN's conduction edge or within 0.3 eV of it, and at least four of those ionised. Even with their electrons kept at the defect, the nine fell by 25% on average (17% in HSE06 at those structures), and two by over 75%. At the same structures, 31 r²SCAN barriers differed in VASP by 0.05 eV (root mean square; 6%). Against the RPA at the same structures, 36 barriers of defects with H were on average 12% lower in r²SCAN, and 7 to 8% in HSE06 and DD-PBE0, while HISS's scattered by 12%. For 24 of bare vacancies, the root mean square difference was 5% in HSE06 and DD-PBE0, 10% in r²SCAN and 14% in HISS. ", "lab_check": "We found no measured barrier or rate that is known to be this defect's, so these values are unchecked. Models of films' anneals and transistors' drift that were built on like calculations have missed their tests against measurements.", "cell": {"atoms": "In36 Ga12 Zn24 O96", "side_Å": 12.87, "film's_density_g/cm³": 6.19}, "site": "cell 2, site 140 (InGa2Zn), an O that was chosen at random, apart from its cell's others", "charges": [{"charge": "+2", "start": {"vacant_O_site_in_the_perfect_film,_which_isn't_the_chosen_one": {"its_metals_(and_how_many_O_each_has)": "Ga at 1.81 Å (5 O), Zn at 2.01 Å (4 O), In at 2.09 Å (6 O), In at 2.48 Å (6 O)", "Bader_charge_e": -1.32, "electron's_potential_energy_over_the_mean_at_O_eV": 0.13}}, "search": "20 relaxations at neighbouring places, 53 NEBs and 48 saddles, after pooling with another search in this cell", "hops": [{"hop": "the vacancy moves", "saddles_on_the_way": 3, "film's_change": {"furthest_move": "O by 2.16 Å", "move_over_0.5_Å": "8 O, 1 Ga, 1 In and 2 Zn", "bonds_broken": "4 In–O, 2 Ga–O and 3 Zn–O", "bonds_made": "4 In–O, 2 Ga–O and 4 Zn–O"}, "saddle": {"its_unstable_mode_moves_most": "O", "moving_O's_metals": "In at 2.01 Å (5 O), In at 2.07 Å (5 O), In at 2.16 Å (6 O)", "atoms_within_3.5_Å_of_the_moving_O_xyz": "O 0.00 0.00 0.00; In 1.57 -0.16 1.25; In -1.34 1.27 -0.93; In 0.30 -1.63 -1.39; O -1.38 -0.58 -2.22; O 2.07 -1.77 -0.13; O -0.11 2.87 -0.20; O -0.61 -2.98 0.17; Ga 1.31 2.54 -1.44; O 1.10 1.40 2.68; O -1.65 1.72 2.23; In -2.14 -2.17 1.19; O -3.19 0.69 -0.38; O -0.07 1.98 -2.66; O 0.97 -1.81 2.63; Zn -0.08 2.88 1.82; O 1.49 -0.54 -3.10", "imaginary_wavenumber_cm⁻¹": 76}, "end": {"metals_about_the_emptied_site": "GaZn3"}, "end_over_the_start_eV": {"r²SCAN": -0.62, "HSE06": -0.49, "DD-PBE0": -0.48, "HISS": -0.36, "HSE06, relaxed": -0.48}, "barrier_eV": {"r²SCAN": 0.89, "HSE06": 0.91, "DD-PBE0": 0.92, "HISS": 1.01, "HSE06, relaxed": 0.9}, "barrier's_range_across_methods": {"eV": 0.12, "percent_of_their_mean": 13}, "zero-point_change_eV": -0.02, "rates": {"100 °C": {"prefactor_THz": 8.1, "log10_of_the_rate_per_second": {"r²SCAN": 0.9, "HSE06": 0.6, "DD-PBE0": 0.4, "HISS": -0.8, "HSE06, relaxed": 0.7}, "range_in_decades": 1.7}, "250 °C": {"prefactor_THz": 7.7, "log10_of_the_rate_per_second": {"r²SCAN": 4.3, "HSE06": 4.1, "DD-PBE0": 4.0, "HISS": 3.1, "HSE06, relaxed": 4.2}, "range_in_decades": 1.2}, "400 °C": {"prefactor_THz": 7.6, "log10_of_the_rate_per_second": {"r²SCAN": 6.2, "HSE06": 6.0, "DD-PBE0": 6.0, "HISS": 5.3, "HSE06, relaxed": 6.1}, "range_in_decades": 0.9}}}, {"hop": "the vacancy moves", "saddles_on_the_way": 4, "film's_change": {"furthest_move": "O by 2.49 Å", "move_over_0.5_Å": "10 O, 2 Zn, 1 Ga and 1 In", "bonds_broken": "6 In–O, 2 Ga–O and 4 Zn–O", "bonds_made": "4 In–O, 4 Ga–O and 4 Zn–O"}, "saddle": {"its_unstable_mode_moves_most": "O", "moving_O's_metals": "In at 1.97 Å (5 O), In at 1.98 Å (4 O)", "atoms_within_3.5_Å_of_the_moving_O_xyz": "O 0.00 0.00 0.00; In 0.47 -0.78 1.75; In 0.11 -1.30 -1.49; O -2.03 -0.92 -1.66; O 1.76 1.15 1.87; Ga -2.82 -0.36 -0.11; O -0.49 -2.92 1.13; O -2.83 1.46 0.32; O 0.48 -0.27 -3.23; O -0.69 0.28 3.21; O 2.36 1.89 -1.41; O -1.04 2.40 -2.11; O -2.71 -1.04 1.74; Zn 2.89 1.75 0.39; In -2.17 1.49 2.30", "imaginary_wavenumber_cm⁻¹": 74}, "end": {"metals_about_the_emptied_site": "In2Ga"}, "end_over_the_start_eV": {"r²SCAN": -0.05, "HSE06": -0.09, "DD-PBE0": -0.11, "HISS": -0.29, "HSE06, relaxed": -0.09}, "barrier_eV": {"r²SCAN": 0.99, "HSE06": 1.01, "DD-PBE0": 1.0, "HISS": 0.96, "HSE06, relaxed": 1.0}, "barrier's_range_across_methods": {"eV": 0.05, "percent_of_their_mean": 5}, "zero-point_change_eV": 0.0, "other_saddles_that_slow_it": [{"over_r²SCAN's_highest_eV": {"r²SCAN": -0.12, "HSE06": -0.07, "DD-PBE0": -0.07, "HISS": -0.02}, "imaginary_wavenumber_cm⁻¹": 36, "zero-point_change_eV": -0.02, "prefactor_THz": {"100 °C": 170.0, "250 °C": 180.0, "400 °C": 180.0}}], "rates": {"100 °C": {"prefactor_THz": 66.0, "log10_of_the_rate_per_second": {"r²SCAN": 0.5, "HSE06": 0.2, "DD-PBE0": 0.3, "HISS": 0.8, "HSE06, relaxed": 0.3}, "range_in_decades": 0.6}, "250 °C": {"prefactor_THz": 76.0, "log10_of_the_rate_per_second": {"r²SCAN": 4.4, "HSE06": 4.1, "DD-PBE0": 4.2, "HISS": 4.5, "HSE06, relaxed": 4.2}, "range_in_decades": 0.4}, "400 °C": {"prefactor_THz": 81.0, "log10_of_the_rate_per_second": {"r²SCAN": 6.5, "HSE06": 6.3, "DD-PBE0": 6.3, "HISS": 6.6, "HSE06, relaxed": 6.4}, "range_in_decades": 0.3}}, "notes": ["Its rates count the other saddle given too, while the barrier and the prefactor beside them are those of r²SCAN's highest alone. A height over it is from single points at both saddles, as the search left them, with spin tested only at a narrow gap. Relaxed HSE06 takes HSE06's."]}], "notes": ["1 of the lowest hops didn't hold at the full cutoff."]}, {"charge": "0", "start": {"vacant_O_site_in_the_perfect_film": {"its_metals_(and_how_many_O_each_has)": "Ga at 1.90 Å (4 O), Zn at 1.99 Å (4 O), Ga at 2.11 Å (5 O), In at 2.11 Å (6 O)", "Bader_charge_e": -1.29, "electron's_potential_energy_over_the_mean_at_O_eV": -0.39}, "trapped_electrons": {"of_the_highest_filled_level": "In with 3 O has 24% (and gains 0.83 e), Zn with 4 O has 8% (and gains 0.19 e)", "closest_of_those_metals": "In–Zn at 2.75 Å, against 3.36 in the perfect film"}}, "search": "14 relaxations at neighbouring places, 13 NEBs and 12 saddles", "ionising": "It can give electrons to the conduction band. In r²SCAN the lowest such way found has its top 0.00 eV over the start. That is only an upper bound, and has no rate, since the band lies well over its true edge at this k-point.", "hops": "None with a converged saddle and its electrons trapped all the way was found within about 3.5 eV, which doesn't show that there is none."}], "note_on_the_runs": "A run of rough relaxations has up to four, with the time of all and the steps of the longest.", "run_times": ["rough r²SCAN relaxations of a search, in our DFT code, 8 runs (167 atoms): 126 to 484 s each on 8 vCPUs (AMD EPYC, Intel Xeon).", "rough r²SCAN bands, with their saddles and descents, in our DFT code, 66 runs (167 atoms): 104 to 3,599 s each on 8 vCPUs (AMD EPYC, AMD EPYC 9755, Intel Xeon).", "rough r²SCAN relaxations of a search, in our DFT code, 3 runs (167 atoms): 636 to 2,699 s each on 4 vCPUs (AMD EPYC, Intel Xeon).", "a rough r²SCAN saddle and its descents, in our DFT code, 3 runs (167 atoms): 246 to 523 s each on 4 vCPUs (AMD EPYC, AMD EPYC 9755, Intel Xeon).", "r²SCAN saddle search and single point, in our DFT code, 2 runs (167 atoms): 201 to 288 s each on 8 vCPUs (AMD EPYC).", "single points in HSE06, DD-PBE0, HISS, with the search for lower states, in our DFT code, 4 runs (167 atoms): 38 to 72 s each on one H100.", "HSE06 saddle search and single point, in our DFT code, 2 runs (167 atoms): 31 to 33 s each on one H100.", "r²SCAN relaxation and single point, in our DFT code, 4 runs (167 atoms): 158 to 389 s each on 8 vCPUs (AMD EPYC, Intel Xeon).", "HSE06 relaxation and single point, in our DFT code, 2 runs (167 atoms): 29 to 32 s each on one H100.", "the whole cell's rough r²SCAN force constants, by finite differences, in our DFT code, 4 runs (167 atoms): 174 to 230 s each on one H100.", "single points in HSE06, DD-PBE0, HISS, with the search for lower states, in our DFT code (167 atoms): 37 s on one H200.", "HSE06 relaxation and single point, in our DFT code (167 atoms): 28 s on one H200.", "the whole cell's rough r²SCAN force constants, by finite differences, in our DFT code (167 atoms): 169 s on one H200.", "single points in r²SCAN, HSE06, DD-PBE0, HISS, with the search for lower states, in our DFT code, 2 runs (167 atoms): 40 to 41 s each on one H100."]}